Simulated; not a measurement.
{"material": "amorphous Ge₂₀As₁₆Ga₁₅Se₂₈.₄S₂₀.₆", "family": "chalcogenide glasses", "design": {"Ge": 20, "As": 16, "Sb": 0, "Si": 0, "Ga": 15, "chalcogens": {"Se": 58, "S": 42}}, "nominal_atomic_percent": {"Ge": 20, "As": 16, "Ga": 15, "Se": 28.42, "S": 20.58}, "method": "One small cell of this glass, which a learned potential quenched from the melt. r²SCAN-D3 in the DFT code relaxed the atoms without spin, in a cell whose volume the potential had set, and HSE06 was run on the result. A gap lies between a cell's highest filled and lowest empty levels at Γ. The gap without tail states leaves about four orbitals per hundred atoms out of each band. The formation energy is from the elements' crystals, with no correction. The quench is many orders of magnitude faster than any real melt's, and the glass has no hydrogen or pores, so a deposited film may be denser or lighter. This composition may crystallise or unmix when it is really melted. In tests r²SCAN-D3 lowered the potential's resting cells by 20 to 75 meV/atom, so the potential's structures are approximate.", "check_against_measurements": "None of these values has been checked against measurements.", "atoms_in_the_cell": {"As": 14, "Ga": 12, "Ge": 16, "S": 17, "Se": 23}, "shows_crystalline_order": false, "formation_energy_ev_per_atom": -0.301, "r2scan_gap_ev": 1.365, "r2scan_gap_without_tail_states_ev": 1.93, "hse06_gap_ev": 1.811, "hse06_gap_without_tail_states_ev": 2.446, "relaxation": {"converged": true, "steps": 19, "energy_change_ev": -2.059, "largest_force_left_ev_per_angstrom": 0.026}, "structure_from_the_learned_potential": {"cubic_cell_side_angstrom": 12.864, "positions_angstrom": {"As": [[6.312, 10.014, 7.935], [9.72, 4.521, 7.907], [11.525, 10.144, 0.232], [7.49, 6.874, 2.822], [4.518, 7.934, 4.464], [9.497, 10.445, 3.585], [0.221, 3.065, 8.634], [7.135, 12.038, 1.689], [11.538, 4.756, 9.583], [7.039, 10.659, 3.769], [9.548, 8.776, 12.703], [8.004, 5.794, 9.274], [5.903, 8.77, 2.618], [9.55, 12.181, 1.803]], "Ga": [[12.842, 9.504, 7.849], [4.211, 0.947, 3.228], [1.254, 7.455, 10.921], [11.117, 0.988, 6.28], [5.104, 0.57, 6.714], [3.246, 6.914, 7.961], [9.509, 8.042, 6.996], [0.142, 1.761, 0.853], [4.996, 3.214, 8.303], [6.501, 6.605, 7.481], [0.416, 0.752, 3.686], [9.586, 1.494, 2.985]], "Ge": [[3.06, 9.964, 5.023], [2.752, 1.481, 9.958], [5.8, 1.286, 11.59], [9.359, 8.378, 2.252], [7.437, 2.823, 5.641], [0.222, 10.32, 10.996], [12.638, 8.22, 1.257], [8.439, 4.085, 0.455], [10.603, 3.4, 11.372], [2.839, 7.229, 2.826], [12.168, 0.85, 9.389], [4.851, 4.838, 0.567], [7.753, 10.498, 12.702], [6.16, 10.983, 10.182], [2.474, 3.865, 2.669], [3.299, 11.678, 0.91]], "S": [[6.759, 1.781, 7.842], [1.433, 5.629, 3.562], [4.508, 12.538, 10.376], [9.079, 1.096, 5.205], [2.347, 2.047, 4.108], [12.237, 8.416, 9.835], [3.993, 11.534, 3.176], [5.152, 8.125, 8.698], [5.889, 9.53, 11.868], [4.478, 3.107, 10.547], [4.655, 4.302, 2.854], [5.956, 1.139, 4.639], [10.599, 4.611, 0.4], [12.454, 12.338, 5.289], [8.36, 3.069, 11.299], [0.293, 6.579, 12.779], [7.535, 7.773, 5.861]], "Se": [[3.165, 1.823, 7.424], [2.279, 5.718, 9.741], [10.116, 0.482, 8.407], [11.28, 7.212, 2.954], [7.216, 6.156, 0.444], [1.667, 3.509, 0.457], [8.944, 7.958, 9.37], [1.54, 9.219, 2.501], [10.763, 6.08, 6.44], [7.756, 2.899, 2.332], [12.384, 3.034, 6.358], [3.786, 7.037, 0.669], [1.611, 8.142, 6.64], [2.442, 9.458, 11.328], [0.755, 11.738, 8.949], [4.415, 11.157, 7.03], [0.834, 12.434, 1.583], [10.885, 9.929, 6.589], [4.243, 1.175, 0.809], [11.798, 2.543, 2.9], [4.688, 5.135, 6.807], [11.536, 1.195, 11.799], [8.271, 11.896, 10.818]]}}, "structure_relaxed_by_dft": {"cubic_cell_side_angstrom": 12.864, "positions_angstrom": {"As": [[6.239, 9.952, 7.764], [9.81, 4.664, 8.066], [11.431, 10.213, 0.015], [7.483, 6.984, 2.963], [4.43, 8.219, 4.441], [9.405, 10.491, 3.644], [0.298, 3.021, 8.845], [7.122, 12.003, 1.518], [11.618, 4.764, 9.729], [6.936, 10.773, 3.663], [9.493, 8.656, 12.672], [8.088, 6.031, 9.306], [5.873, 8.829, 2.544], [9.579, 12.104, 1.773]], "Ga": [[12.533, 8.137, 7.492], [4.286, 1.463, 3.036], [1.398, 7.338, 10.977], [11.215, 1.061, 6.375], [5.036, 0.546, 6.67], [3.285, 6.776, 7.925], [9.5, 8.239, 6.93], [0.112, 1.797, 0.827], [5.015, 3.171, 8.234], [6.679, 6.574, 7.386], [0.386, 0.803, 3.686], [9.601, 1.349, 2.973]], "Ge": [[2.929, 10.343, 4.806], [3.056, 1.492, 10.093], [5.976, 1.08, 11.815], [9.383, 8.46, 2.279], [7.516, 2.784, 5.68], [0.026, 10.019, 10.819], [12.583, 8.278, 1.101], [8.463, 4.189, 0.626], [10.489, 3.569, 11.491], [2.856, 7.288, 2.829], [12.043, 0.918, 9.598], [4.933, 4.657, 0.541], [7.687, 10.341, 12.675], [6.19, 10.86, 10.1], [2.329, 3.989, 2.628], [3.208, 11.616, 1.005]], "S": [[6.766, 1.694, 7.764], [1.46, 5.703, 3.683], [4.568, 12.444, 10.552], [9.173, 1.083, 5.224], [2.269, 2.184, 4.028], [12.297, 8.041, 9.764], [4.003, 11.875, 3.2], [5.236, 8.072, 8.549], [5.872, 9.369, 11.729], [4.786, 3.08, 10.481], [4.57, 4.052, 2.833], [5.915, 1.212, 4.651], [10.602, 4.733, 0.518], [12.583, 12.434, 5.355], [8.283, 3.241, 11.444], [0.242, 6.544, 12.745], [7.616, 7.837, 5.725]], "Se": [[3.113, 1.781, 7.491], [2.709, 5.703, 9.923], [10.094, 0.534, 8.433], [11.348, 7.286, 2.864], [7.124, 6.147, 0.574], [1.571, 3.591, 0.396], [8.784, 8.312, 9.227], [1.563, 9.216, 2.297], [10.914, 6.267, 6.643], [7.748, 2.826, 2.365], [12.486, 3.098, 6.581], [3.655, 6.732, 0.673], [1.801, 7.875, 6.485], [2.282, 9.518, 11.289], [0.657, 11.949, 9.523], [4.212, 11.176, 7.06], [0.723, 12.472, 1.583], [11.199, 9.808, 6.518], [4.05, 1.145, 0.645], [11.741, 2.551, 2.846], [4.824, 5.083, 6.745], [11.293, 1.305, 11.936], [8.229, 11.842, 10.867]]}}, "run_times": ["a learned potential's quench at 0.5 K/ps in LAMMPS, 4 melts to a run, 4 runs (399 to 401 atoms): 6,656 to 9,335 s each on 4 vCPUs (AMD EPYC).", "a learned potential's quench of 6 small cells in LAMMPS (78 atoms): 418 s on 4 vCPUs (AMD EPYC).", "r²SCAN-D3 relaxation, 6 runs (78 to 82 atoms): 167 to 214 s each on 16 vCPUs (Intel Xeon).", "r²SCAN-D3 single point, 6 runs (78 to 82 atoms): 11 to 20 s each on 16 vCPUs (Intel Xeon).", "HSE06 single point, 6 runs (78 to 82 atoms): 41 to 56 s each on 16 vCPUs (Intel Xeon)."]}